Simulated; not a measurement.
{"material": "C2/c Cu₆Sn₅(001) on F-43m InAs(110)", "family": "metals on semiconductors and insulators", "design": {"substrate": "InAs", "film": "Cu6Sn5", "fit": 1}, "method": "One abrupt interface between two stoichiometric slabs in vacuum, at 0 K, with the film strained to the substrate. Indices are on the axes of each space group's standard setting. Each crystal was relaxed beforehand in r²SCAN+rVV10 in VASP. The learned potential PET-MAD ranked its faces and endings, and with D3 chose the arrangement, and but for magnetic metals and some other magnets set the film's thinning and inner displacements and each slab's far face, which DFT holds as they are. r²SCAN+rVV10 in our DFT code (PAW, 480 eV, dipole correction) relaxed up to 6 Å on each side of the interface, and the same atoms of each slab alone, for up to three pairs of endings. The values are those of the pair with the highest work of separation less the cost of its two cuts, which is the potential's less what the bare slabs gain in DFT. Band edges are those of the unstrained bulk crystals in HSE06, plus any spin–orbit shift from r²SCAN in VASP, lined up by the atoms' potentials in each slab's middle, and followed to the interface along any field there.", "check_against_measurements": {"summary": "The barriers were compared with published measurements on 249 pairs, whatever face was measured and with a pair's two barriers related by its measured gap, and were 0.45 eV off for electrons and 0.53 for holes (root mean square), with the largest misses on wide gaps. Their differences between two substrates under one metal beat predicting none, though for electrons only narrowly without the gaps of over 5 eV, but those between two metals on one substrate didn't: they were 0.44 eV off against 0.38, though 70% of those measured at 0.2 eV or more had the right sign. The works were compared with those of 62 pairs, mostly from liquid drops on ceramics or glass and then raised by 28% (the median by which the solid metals' calculated surface energies exceed their liquids' measured surface tensions), and were 0.76 J/m² too high on average, most of all on nitrides, SiC and diamond, and their differences were worse than predicting none (1.04 against 0.54 J/m²). The dipole is unchecked. Where two metals' barriers were calculated to differ by 0.65 eV or more, the measured difference was typically a third of that, so a ranking of metals is the calculation's, and may not hold in real contacts. The 25 electron barriers that were calculated at 0.6 eV or less, with 1.5 eV or more for holes, were 0.5 eV too low on average. About a fifth of the library was added after this comparison: most of its magnets, ordered alloys and semimetals, every crystal of over 24 atoms, and those with Pr, Nd or a noble gas. Eleven electron barriers with those metals, seven of them Cr's, were then 0.77 eV off, or 0.43 without Cr on BN, which was 2.2 eV too low. Three more were stopped unfinished.", "properties": {"electron barrier": {"bar": "missed, with an error in a change of substrate of 0.63 eV, against a bar of 0.40 and 1.31 for predicting no change", "least_change_taken_as_resolved": "0.65 eV"}, "hole barrier": {"bar": "missed, with an error in a change of substrate of 0.80 eV, against a bar of 0.40 and 1.71 for predicting no change", "least_change_taken_as_resolved": "0.8 eV"}}, "failed": {"a barrier's change between two metals on one substrate": "an error of 0.44 eV, against a bar of 0.40 and 0.38 for predicting no change", "work of separation": "an error in a change of 1.04 J/m², against a bar of 0.45 and 0.54 for predicting no change"}}, "known_limit": "Against measurements of liquid metals on crystals with a gap, this method's works of separation did worse than predicting no change. They are those of ideal, clean faces, and can be many times the measured ones, above all on diamond, SiC and nitrides. Our DFT code often warns that a k-mesh, which is shifted off Γ, lacks the crystal's symmetry. For 107 bulk crystals with that warning, the HSE06 gaps were within 0.1 eV of VASP's. Its effect on the slabs is untested.", "warnings": ["Nothing tests whether the two crystals would react, or whether this interface could be grown. Other faces, endings or oxygen contents can give very different values."], "caution": "Some of these results are doubtful; see the notes after them.", "substrate": {"formula": "InAs", "space_group": "F-43m", "lattice_lengths_A": [6.088, 6.088, 6.088], "face": "(110)", "cells_in_the_ending": 1, "outer_planes_before_relaxing": "InAs, InAs at 2.2 Å", "hse06_gap_eV": 0.29, "r2scan_rvv10_gap_without_spin_orbit_coupling_eV": 0.12, "spin_orbit_coupling_included": true, "bare_ionisation_energy_eV": 5.13, "bare_electron_affinity_eV": 4.84}, "film": {"formula": "Cu6Sn5", "space_group": "C2/c", "lattice_lengths_A": [10.944, 7.237, 9.824], "face": "(001)", "cells_in_the_ending": 1, "outer_planes_before_relaxing": "Cu, Sn at 0.3 Å, Cu at 0.9 Å, CuSn at 1.4 Å", "note": "The lattice lengths are the unstrained crystal's, and the bare levels the strained film's.", "bare_work_function_eV": 4.47}, "fit": "2 cells of Cu₆Sn₅(001) on 3 of InAs(110), with [010] along [1-1-2], in 78.6 Å² and 132 atoms; the film is strained by +3.0% and −3.6% in the plane and +0.4% along its normal", "values": {"electron_barrier_eV": -0.2, "hole_barrier_eV": 0.49, "work_of_separation_J_per_m2": 1.16, "shortest_distance_across_A": 2.31, "interface_dipole_eV": -0.17}, "standard_errors": {"electron_barrier_eV": 0.2, "hole_barrier_eV": 0.2, "interface_dipole_eV": 0.2}, "definitions": {"electron_barrier_eV": "The substrate's conduction edge less the Fermi level.", "hole_barrier_eV": "The Fermi level less the substrate's valence edge.", "work_of_separation_J_per_m2": "The energy to part the interface into two relaxed slabs, with the film still strained.", "shortest_distance_across_A": "The shortest distance between an atom of the substrate and one of the film.", "interface_dipole_eV": "How far joining raises the film's levels against the substrate's, from where a common vacuum level puts them.", "standard_errors": "Rough allowances for tied endings, a field in a slab, charge in r²SCAN's bands or a semimetal's gap on the k-mesh. They aren't statistical, and leave out the method's own error."}, "search": ["the learned potential PET-MAD, with D3's dispersion, relaxed 96 placings of 3 pairs of endings, and has a work of separation of 1.32 J/m² for this one", "InAs ends, before relaxing and in one cell of its face, in InAs, InAs at 2.2 Å", "Cu₆Sn₅ ends, before relaxing and in one cell of its face, in Cu, Sn at 0.3 Å, Cu at 0.9 Å, CuSn at 1.4 Å"], "other_endings": ["in the same DFT with Cu₆Sn₅ ending in Cu, CuSn at 0.9 Å, Sn at 1.3 Å, Cu at 2.1 Å, which ranks 0.10 J/m² behind: electron barrier −0.18 eV, hole barrier 0.47 eV, dipole −0.26 eV and work of separation 1.10 J/m² (its joined cell's furthest atom, of Cu, moved 0.37 Å; less sure, for charge in r²SCAN's own bands and a negative barrier)", "in the same DFT with Cu₆Sn₅ ending in CuSn, Sn at 0.6 Å, Cu at 1.3 Å, Sn at 1.7 Å, which ranks 0.22 J/m² behind: electron barrier −0.33 eV, hole barrier 0.62 eV, dipole +0.04 eV and work of separation 0.94 J/m² (its joined cell's furthest atom, of Sn, moved 0.71 Å; less sure, for charge in r²SCAN's own bands and a negative barrier)"], "bonding": "shortest distance across 2.31 Å (Cu–As, the film's atom first); contacts within 1.17 times their covalent radii and 0.7 Å of both atoms' shortest: Cu–As 6.4 per nm² at 2.31–2.64 Å, Cu–In 2.5 per nm² at 2.79–3.11 Å, Sn–In 3.8 per nm² at 2.84–3.01 Å", "structure": {"cell_A": [[4.305, 6.088, 0.0], [-8.609, 6.088, 0.0], [0.0, 0.0, 50.4]], "symbols": "In As In As In As In As In As In As In As In As In As In As In As In As In As In As In As In As In As In As In As In As In As In As In As In As In As In As In As In As In As In As In As In As In As Sn Cu Sn Cu Sn Cu Cu Sn Cu Sn Cu Sn Cu Sn Cu Sn Cu Cu Sn Cu Sn Cu Sn Cu Sn Cu Sn Cu Cu Sn Cu Sn Cu Sn Cu Sn Cu Sn Cu Cu Sn Cu Sn Cu Sn Cu Sn Cu Sn Cu Cu Sn Cu Sn Cu Sn Cu Sn Cu Sn Cu Cu Sn Cu Sn Cu", "substrate_atoms": 66, "positions_from_the_learned_potential_A": [[-4.3, 6.52, 7.49], [-2.15, 7.81, 6.76], [-2.14, 9.12, 9.07], [-4.3, 10.64, 9.19], [-4.3, 6.11, 11.34], [-2.15, 7.64, 11.29], [-2.15, 9.13, 13.46], [-4.3, 10.65, 13.46], [-4.3, 6.09, 15.61], [-2.15, 7.61, 15.61], [-2.15, 9.13, 17.77], [-4.3, 4.57, 17.77], [-4.3, 6.09, 19.92], [-2.15, 7.61, 19.92], [-2.15, 9.13, 22.07], [-4.3, 10.65, 22.07], [-4.29, 6.11, 24.18], [-2.12, 7.59, 24.19], [-2.13, 9.18, 26.26], [-4.36, 10.57, 26.22], [-4.18, 6.13, 28.49], [-2.14, 7.76, 28.44], [0.0, 0.43, 7.49], [-6.45, 7.81, 6.76], [-6.45, 9.12, 9.07], [0.01, 4.55, 9.19], [0.0, 0.02, 11.34], [-6.45, 7.64, 11.29], [-6.46, 9.13, 13.46], [0.0, 4.57, 13.46], [-4.3, 12.18, 15.61], [-6.46, 7.61, 15.61], [2.15, 3.04, 17.77], [-4.3, 10.65, 17.77], [0.0, 0.0, 19.92], [-6.46, 7.61, 19.92], [2.15, 3.04, 22.07], [0.0, 4.57, 22.07], [4.25, 6.12, 24.17], [-6.48, 7.57, 24.2], [-6.48, 9.04, 26.37], [0.06, 4.59, 26.45], [-4.44, 11.98, 28.41], [-6.55, 7.39, 28.48], [0.0, 6.52, 7.49], [-2.15, 1.72, 6.76], [-2.14, 3.03, 9.07], [-4.3, 4.55, 9.19], [0.0, 6.11, 11.34], [-2.15, 1.55, 11.29], [-2.15, 3.04, 13.46], [-4.3, 4.57, 13.46], [-0.0, 6.09, 15.61], [2.15, 7.61, 15.61], [-2.15, 3.04, 17.77], [-0.0, 4.57, 17.77], [0.0, 6.09, 19.92], [2.15, 7.61, 19.92], [-2.15, 3.04, 22.07], [-4.3, 4.57, 22.07], [0.04, 6.08, 24.23], [-2.16, 1.59, 24.31], [-2.14, 3.12, 26.49], [-4.3, 4.61, 26.34], [0.03, 6.24, 28.5], [-1.99, 1.72, 28.81], [-3.29, 3.9, 43.64], [0.95, 2.58, 43.18], [-3.62, 7.27, 43.27], [-0.98, 3.84, 42.35], [-6.69, 6.46, 42.25], [-2.69, 5.35, 41.43], [-0.11, 1.78, 41.0], [-5.05, 4.03, 41.01], [-4.55, 6.66, 40.59], [-4.29, 9.27, 39.99], [-6.55, 7.79, 39.69], [-2.35, 6.37, 38.89], [0.25, 2.99, 38.63], [-5.72, 5.69, 38.35], [-1.57, 4.24, 37.58], [-5.99, 8.85, 37.26], [-3.53, 5.43, 36.66], [-5.81, 4.18, 36.19], [-3.04, 8.08, 36.19], [-5.38, 6.74, 35.74], [-7.79, 5.61, 35.17], [1.43, 2.11, 34.8], [-4.39, 4.72, 34.07], [-0.35, 3.45, 33.77], [-4.89, 8.21, 33.54], [-2.1, 4.7, 32.64], [0.59, 1.28, 32.35], [-3.92, 6.27, 31.99], [-3.51, 8.74, 31.41], [-6.28, 4.94, 31.55], [-5.71, 7.5, 30.86], [-3.45, 4.14, 30.41], [0.94, 2.68, 30.08], [-5.45, 9.99, 43.64], [-1.2, 8.66, 43.18], [-1.47, 1.18, 43.27], [-3.13, 9.93, 42.35], [-0.23, 6.46, 42.25], [3.77, 5.35, 41.43], [-2.27, 7.86, 41.0], [1.4, 4.03, 41.01], [1.9, 6.66, 40.59], [-2.14, 3.18, 39.99], [-0.09, 7.79, 39.69], [-0.2, 0.28, 38.89], [-1.9, 9.07, 38.63], [0.74, 5.69, 38.35], [-3.72, 10.33, 37.58], [-3.84, 2.76, 37.26], [2.92, 5.43, 36.66], [0.65, 4.18, 36.19], [-0.89, 1.99, 36.19], [1.07, 6.74, 35.74], [-1.34, 5.59, 35.11], [-0.67, 8.2, 34.81], [1.99, 4.77, 34.06], [-2.5, 9.51, 33.84], [-2.68, 2.1, 33.46], [-4.31, 10.83, 32.83], [-1.49, 7.34, 32.41], [2.5, 6.2, 31.94], [-1.36, 2.64, 31.09], [0.22, 4.89, 31.19], [0.72, 7.55, 30.86], [-5.39, 10.2, 30.42], [-1.34, 8.89, 30.28]], "relaxed_positions_A": [[-4.3, 6.52, 7.49], [-2.15, 7.81, 6.76], [-2.14, 9.12, 9.07], [-4.3, 10.64, 9.19], [-4.3, 6.11, 11.34], [-2.15, 7.64, 11.29], [-2.15, 9.13, 13.46], [-4.3, 10.65, 13.46], [-4.3, 6.09, 15.61], [-2.15, 7.61, 15.61], [-2.15, 9.13, 17.77], [-4.3, 4.57, 17.77], [-4.3, 6.09, 19.92], [-2.15, 7.61, 19.92], [-2.15, 9.13, 22.07], [-4.3, 10.65, 22.07], [-4.3, 6.12, 24.19], [-2.12, 7.6, 24.19], [-2.14, 9.19, 26.28], [-4.37, 10.57, 26.23], [-4.21, 6.13, 28.51], [-2.18, 7.76, 28.45], [0.0, 0.43, 7.49], [-6.45, 7.81, 6.76], [-6.45, 9.12, 9.07], [0.01, 4.55, 9.19], [0.0, 0.02, 11.34], [-6.45, 7.64, 11.29], [-6.46, 9.13, 13.46], [0.0, 4.57, 13.46], [-4.3, 12.18, 15.61], [-6.46, 7.61, 15.61], [2.15, 3.04, 17.77], [-4.3, 10.65, 17.77], [0.0, 0.0, 19.92], [-6.46, 7.61, 19.92], [2.15, 3.04, 22.07], [0.0, 4.57, 22.07], [4.24, 6.11, 24.18], [-6.49, 7.58, 24.2], [-6.49, 9.03, 26.4], [0.05, 4.59, 26.45], [-4.48, 11.95, 28.44], [-6.59, 7.36, 28.5], [0.0, 6.52, 7.49], [-2.15, 1.72, 6.76], [-2.14, 3.03, 9.07], [-4.3, 4.55, 9.19], [0.0, 6.11, 11.34], [-2.15, 1.55, 11.29], [-2.15, 3.04, 13.46], [-4.3, 4.57, 13.46], [0.0, 6.09, 15.61], [2.15, 7.61, 15.61], [-2.15, 3.04, 17.77], [0.0, 4.57, 17.77], [0.0, 6.09, 19.92], [2.15, 7.61, 19.92], [-2.15, 3.04, 22.07], [-4.3, 4.57, 22.07], [0.04, 6.08, 24.25], [-2.16, 1.6, 24.29], [-2.15, 3.12, 26.5], [-4.31, 4.63, 26.34], [-0.01, 6.25, 28.52], [-2.02, 1.7, 28.77], [-3.28, 3.88, 43.67], [0.96, 2.56, 43.2], [-3.61, 7.25, 43.29], [-0.97, 3.83, 42.37], [-6.68, 6.44, 42.27], [-2.67, 5.34, 41.45], [-0.1, 1.76, 41.02], [-5.04, 4.01, 41.03], [-4.54, 6.64, 40.61], [-4.28, 9.25, 40.02], [-6.53, 7.78, 39.71], [-2.33, 6.35, 38.91], [0.26, 2.97, 38.65], [-5.7, 5.67, 38.37], [-1.56, 4.23, 37.6], [-5.98, 8.84, 37.28], [-3.52, 5.42, 36.68], [-5.79, 4.16, 36.21], [-3.03, 8.06, 36.22], [-5.37, 6.72, 35.76], [-7.77, 5.6, 35.21], [1.43, 2.09, 34.81], [-4.39, 4.71, 34.08], [-0.33, 3.44, 33.82], [-4.88, 8.21, 33.58], [-2.06, 4.69, 32.65], [0.58, 1.28, 32.35], [-3.92, 6.26, 32.02], [-3.51, 8.72, 31.45], [-6.29, 4.94, 31.55], [-5.68, 7.5, 30.88], [-3.46, 4.13, 30.43], [0.98, 2.69, 30.1], [-5.43, 9.97, 43.67], [-1.19, 8.65, 43.2], [-1.46, 1.17, 43.29], [-3.12, 9.92, 42.37], [-0.22, 6.44, 42.27], [3.79, 5.34, 41.45], [-2.25, 7.85, 41.02], [1.42, 4.01, 41.03], [1.92, 6.64, 40.61], [-2.13, 3.17, 40.02], [-0.08, 7.78, 39.71], [-0.18, 0.27, 38.91], [-1.89, 9.06, 38.65], [0.75, 5.67, 38.37], [-3.71, 10.31, 37.6], [-3.82, 2.75, 37.28], [2.94, 5.42, 36.68], [0.66, 4.16, 36.21], [-0.88, 1.97, 36.22], [1.09, 6.72, 35.76], [-1.33, 5.58, 35.14], [-0.64, 8.19, 34.83], [2.02, 4.73, 34.1], [-2.49, 9.48, 33.86], [-2.65, 2.14, 33.47], [-4.29, 10.85, 32.87], [-1.47, 7.31, 32.42], [2.5, 6.21, 31.99], [-1.35, 2.63, 31.03], [0.24, 4.88, 31.19], [0.72, 7.53, 30.89], [-5.4, 10.2, 30.47], [-1.34, 8.89, 30.29]], "largest_force_eV_per_A": 0.019}, "notes_on_the_results": {"warnings": ["r²SCAN all but closes InAs's gap, so its edges are less sure.", "The Fermi level has reached r²SCAN's own conduction band, whose carriers hold it back, so the barriers are less sure. The edges are read just behind the relaxed atoms.", "A negative barrier's size isn't reliable, since the edges were corrected after the charge had settled, and the k-mesh misses the band's extremum. It means that there is little or no barrier, and that the other is about the gap."]}, "run_times": ["structure search with the learned potential PET-MAD and D3 (132 atoms): 421 s on 16 vCPUs (AMD EPYC).", "r²SCAN+rVV10 potentials and edges of a bulk crystal in our DFT code (2 atoms): 4 s on 16 vCPUs (AMD EPYC).", "HSE06 band edges of a bulk crystal in our DFT code (2 atoms): 6 s on 16 vCPUs (AMD EPYC).", "r²SCAN+rVV10 relaxation of a slab in our DFT code, 7 runs (66 to 132 atoms): 50 to 531 s each on 16 vCPUs (AMD EPYC, Intel Xeon).", "r²SCAN+rVV10 single point of a slab in our DFT code, 3 runs (132 atoms): 204 to 223 s each on 60 vCPUs (AMD EPYC, Intel Xeon).", "r²SCAN+rVV10 single point of a slab in our DFT code, 4 runs (66 atoms): 82 to 126 s each on 16 vCPUs (AMD EPYC, Intel Xeon)."]}